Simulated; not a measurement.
{"series": "Thermal ALD from Rh(hfac)(CO)2 and SiH4", "what_changes": "the film or its face", "about": "These values are gathered from the members' own records, and the series may have further members that aren't given here. A pair of members is compared in the methods that have both. The methods disagree on it if two put it in opposite orders, each by more than any stated margin, and it's otherwise too close to tell if one is within that margin. Signs are counted likewise. A percentage is null where the mean size is within the margin. Agreement between methods doesn't show that they're right.", "quantities": [{"quantity": "the lowest temperature at which one dose of the precursor by itself leaves a C atom a nm² in broken ligands, in K", "methods_and_checks": ["Our own mean-field simulations of thermal ALD on one face of the film, every 25 °C from 50 to 650 °C, with rate constants from plane-wave DFT: rev-vdW-DF2's structures and vibrations, and each functional's single points. Doses are 10 Pa of the precursor for 2 s and 100 Pa of each co-reactant for 10 s. optB88-vdW is close kin to rev-vdW-DF2, and RPBE has no dispersion, which can give a molecule a false barrier to landing. The model has only the film's own surface and buries free carbon only where a quantity says so, so it can miss the decomposition that ends a real window. It assumes that by-products never return, so that an uphill cycle can run, that a dose of Si or B limits itself, and that just one layer of a compound film can react in a cycle, and mixes freely. It also assumes that H and a co-reactant's own species don't crowd the precursor's, though in DFT's layers they do. Many windows rest on that, so a note gives rev-vdW-DF2's value with shared crowding where it differs. Each cycle has its own list of steps, whose choice can change a carbon-bearing precursor's growth hundreds of times, and decide whether there is any. A full layer can jam, since a step's products need their whole size in it, which can give a false lack of growth. Growth can be very sensitive to those sizes: making one residue 7% smaller cut one cycle's a hundredfold, and giving fragments that differ only in H their own sizes, in place of one, moved some onsets by over 200 K, in several functionals alike. Growth counts as the film's where it's near its composition, the precursor doesn't go on depositing with its residues, and no one foreign solid stays favoured, with over one atom a nm² of its foreign elements on the face, through all the doses (in unlimited growth, the precursor's) of the last cycle, or of most of the last ones where they swing. One usually is after some dose, so a real film may be impure. Growth doesn't count as self-limited where a longer dose of the precursor, or of a co-reactant with Al or Zn, was found to raise the deposit steeply, to several layers. All four functionals put every checked deposition from a halide, a carbonyl or RuO4 too far uphill, by about half of its enthalpy's mean size, so a lack of growth, or etching, may be false even where they agree. This model missed our pass mark against published processes (70% of each outcome right, and temperatures within 50 K, better than guessing their median and 75% in order). So did an earlier version, whose cases guided its changes. It ran at its own doses, on flat faces, and is fitted to no case, but wasn't built blind to any. Growth counted, self-limited or not, at any temperature that the paper tried, unless one foreign solid stayed favoured. The figures are rev-vdW-DF2's. Its new cases are too few for a pass. Of 6 processes that grew the metal, it grew it in 3, but all of those are just old cases with one more dose. In 6 that grew an oxide or a nitride, it grew no metal, but nothing else either. For 7 precursors, its temperatures of decomposition were a mean 219 K from the published ones (42% of the absolute temperature; +162 K with its sign), or 120 K (23%; +40 K) if their carbon can become graphite, against 85 K for guessing their median. Many of the published ones are only upper bounds, and one is disputed. On the old cases, which are no test of the changes, it grew the metal in 19 of the 24 that did (RPBE in 4, and rev-vdW-DF2 in 2 if every adsorbate crowds every other), and wrongly in 3 of the 11 that didn't. It was off by 78 K (16%; +58 K) in 18 lowest reported temperatures of growth, against 47 K for guessing, and by 267 K (50%; +255 K) in 8 of decomposition, or 126 K (24%; +37 K) with graphite, against 86 K. Temperatures outside 50 to 650 °C count as those ends, and without graphite 9 of the 15 precursors didn't decompose below 650 °C. Most of the processes that grew the metal burn the ligands of Ru, Rh or Ir, and none confirms the model's growth from a chloride, or of a silicide or an aluminide. The model also missed our pass mark on published processes for Co, Cu, Ni, Pt, W and four nitrides, with no silicide or aluminide among them. They were listed beforehand, but the model was then changed after runs on closely related cycles, and a few weren't calculated. In rev-vdW-DF2 it grew the metal in 13 of 15 that did (7 if every adsorbate crowds every other, and 4 in RPBE), though two of those were only a Cu precursor's own decomposition. The count stayed at 13 until more of nitrogen's steps were added, which made it 14, but that came after these results had been seen, so the gain is no test. It grew the metal in just 2 of 12 more that had been set aside as poorer tests. It grew a conducting nitride in 2 of 10 that did, and only from 450 °C. Of 28 that gave an oxide, another nitride or nothing, it wrongly grew the conductor in 11 (4 with that crowding), and nothing in 14. With O₂ or O₃ as the only co-reactant, all 12 processes of Co, Cu, Ni and W really gave oxides, but it gave the metal in 7. It was off by a mean 122 K (23% of the absolute temperature; +89 K with its sign) in 11 lowest reported temperatures of growth, most of all on the nitrides, against 79 K for guessing their median. In 11 temperatures of decomposition, many only bounds and none on Cu or Ni, it was off by 264 K (51%; +264 K), or 135 K (26%; +84 K) with graphite, against 66 K. Those figures count as 650 °C the 2 that didn't grow below that, and the 7 that didn't decompose (1 with graphite)."], "members": [{"member": "Rh(100)", "note": "Perhaps lower in rev-vdW-DF2, r²SCAN+rVV10, optB88-vdW and RPBE. The precursor's carbon has no sink in the model's main runs, so any that stays shuts the face, and limits the growth by assumption. A lack of deposition by the precursor alone, or a window's upper end, is therefore no sign that it's stable. In the other limit, if its carbon can also become graphite with no barrier, which may be too easy, the precursor alone still stops up to 650 °C in rev-vdW-DF2. Other residues, or fragments that don't reach bare C, can still shut the face, so that is no sign of stability either.", "rev-vdW-DF2": 323.0, "r²SCAN+rVV10": 323.0, "optB88-vdW": 323.0, "RPBE": 323.0}, {"member": "Rh(111)", "note": "Perhaps lower in rev-vdW-DF2 and optB88-vdW. The precursor's carbon has no sink in the model's main runs, so any that stays shuts the face, and limits the growth by assumption. A lack of deposition by the precursor alone, or a window's upper end, is therefore no sign that it's stable. In the other limit, if its carbon can also become graphite with no barrier, which may be too easy, the precursor alone still stops up to 650 °C in rev-vdW-DF2. Other residues, or fragments that don't reach bare C, can still shut the face, so that is no sign of stability either.", "rev-vdW-DF2": 323.0, "r²SCAN+rVV10": 348.0, "optB88-vdW": 323.0, "RPBE": 498.0}, {"member": "Rh(211)", "note": "Perhaps lower in rev-vdW-DF2, r²SCAN+rVV10, optB88-vdW and RPBE. In the model all sites are alike, and each fragment and top has the best place that was found, so on this face every site can act as the step's edge, and the terraces have no paths of their own. As the precursor lands, a ligand already lets go of much of its hold on the metal, so its binding includes that, and its first barriers aren't those of the whole molecule. Whether a search finds such a form is partly chance, and can make similar precursors' binding differ by over 2 eV. The precursor's carbon has no sink in the model's main runs, so any that stays shuts the face, and limits the growth by assumption. A lack of deposition by the precursor alone, or a window's upper end, is therefore no sign that it's stable. In the other limit, if its carbon can also become graphite with no barrier, which may be too easy, the precursor alone still stops up to 650 °C in rev-vdW-DF2. Other residues, or fragments that don't reach bare C, can still shut the face, so that is no sign of stability either.", "rev-vdW-DF2": 323.0, "r²SCAN+rVV10": 323.0, "optB88-vdW": 323.0, "RPBE": 323.0}], "agreement": {"margin": 25.0, "all methods but RPBE": {"on_each_member's_sign": {"agree": 3, "disagree": 0}, "on_each_pair's_order": {"agree": 0, "disagree": 0, "too_close_to_tell": 3}}, "all methods": {"on_each_member's_sign": {"agree": 3, "disagree": 0}, "on_each_pair's_order": {"agree": 0, "disagree": 0, "too_close_to_tell": 3}}, "r²SCAN+rVV10 against rev-vdW-DF2": {"on_each_member's_sign": {"agree": 3, "disagree": 0}, "on_each_pair's_order": {"agree": 0, "disagree": 0, "too_close_to_tell": 3}, "mean_difference": 8.33, "mean_absolute_difference_as_percent_of_the_mean_size": 2.6, "mean_absolute_difference_in_changes_between_members_as_percent_of_their_mean_size": null}, "optB88-vdW against rev-vdW-DF2": {"on_each_member's_sign": {"agree": 3, "disagree": 0}, "on_each_pair's_order": {"agree": 0, "disagree": 0, "too_close_to_tell": 3}, "mean_difference": 0.0, "mean_absolute_difference_as_percent_of_the_mean_size": 0.0, "mean_absolute_difference_in_changes_between_members_as_percent_of_their_mean_size": null}, "RPBE against rev-vdW-DF2": {"on_each_member's_sign": {"agree": 3, "disagree": 0}, "on_each_pair's_order": {"agree": 0, "disagree": 0, "too_close_to_tell": 3}, "mean_difference": 58.3, "mean_absolute_difference_as_percent_of_the_mean_size": 18.1, "mean_absolute_difference_in_changes_between_members_as_percent_of_their_mean_size": null}}}, {"quantity": "the width of the film's window of self-limited growth up to 400 °C, in K (25 for each temperature in it)", "methods_and_checks": ["Our own mean-field simulations of thermal ALD on one face of the film, every 25 °C from 50 to 650 °C, with rate constants from plane-wave DFT: rev-vdW-DF2's structures and vibrations, and each functional's single points. Doses are 10 Pa of the precursor for 2 s and 100 Pa of each co-reactant for 10 s. optB88-vdW is close kin to rev-vdW-DF2, and RPBE has no dispersion, which can give a molecule a false barrier to landing. The model has only the film's own surface and buries free carbon only where a quantity says so, so it can miss the decomposition that ends a real window. It assumes that by-products never return, so that an uphill cycle can run, that a dose of Si or B limits itself, and that just one layer of a compound film can react in a cycle, and mixes freely. It also assumes that H and a co-reactant's own species don't crowd the precursor's, though in DFT's layers they do. Many windows rest on that, so a note gives rev-vdW-DF2's value with shared crowding where it differs. Each cycle has its own list of steps, whose choice can change a carbon-bearing precursor's growth hundreds of times, and decide whether there is any. A full layer can jam, since a step's products need their whole size in it, which can give a false lack of growth. Growth can be very sensitive to those sizes: making one residue 7% smaller cut one cycle's a hundredfold, and giving fragments that differ only in H their own sizes, in place of one, moved some onsets by over 200 K, in several functionals alike. Growth counts as the film's where it's near its composition, the precursor doesn't go on depositing with its residues, and no one foreign solid stays favoured, with over one atom a nm² of its foreign elements on the face, through all the doses (in unlimited growth, the precursor's) of the last cycle, or of most of the last ones where they swing. One usually is after some dose, so a real film may be impure. Growth doesn't count as self-limited where a longer dose of the precursor, or of a co-reactant with Al or Zn, was found to raise the deposit steeply, to several layers. All four functionals put every checked deposition from a halide, a carbonyl or RuO4 too far uphill, by about half of its enthalpy's mean size, so a lack of growth, or etching, may be false even where they agree. This model missed our pass mark against published processes (70% of each outcome right, and temperatures within 50 K, better than guessing their median and 75% in order). So did an earlier version, whose cases guided its changes. It ran at its own doses, on flat faces, and is fitted to no case, but wasn't built blind to any. Growth counted, self-limited or not, at any temperature that the paper tried, unless one foreign solid stayed favoured. The figures are rev-vdW-DF2's. Its new cases are too few for a pass. Of 6 processes that grew the metal, it grew it in 3, but all of those are just old cases with one more dose. In 6 that grew an oxide or a nitride, it grew no metal, but nothing else either. For 7 precursors, its temperatures of decomposition were a mean 219 K from the published ones (42% of the absolute temperature; +162 K with its sign), or 120 K (23%; +40 K) if their carbon can become graphite, against 85 K for guessing their median. Many of the published ones are only upper bounds, and one is disputed. On the old cases, which are no test of the changes, it grew the metal in 19 of the 24 that did (RPBE in 4, and rev-vdW-DF2 in 2 if every adsorbate crowds every other), and wrongly in 3 of the 11 that didn't. It was off by 78 K (16%; +58 K) in 18 lowest reported temperatures of growth, against 47 K for guessing, and by 267 K (50%; +255 K) in 8 of decomposition, or 126 K (24%; +37 K) with graphite, against 86 K. Temperatures outside 50 to 650 °C count as those ends, and without graphite 9 of the 15 precursors didn't decompose below 650 °C. Most of the processes that grew the metal burn the ligands of Ru, Rh or Ir, and none confirms the model's growth from a chloride, or of a silicide or an aluminide. The model also missed our pass mark on published processes for Co, Cu, Ni, Pt, W and four nitrides, with no silicide or aluminide among them. They were listed beforehand, but the model was then changed after runs on closely related cycles, and a few weren't calculated. In rev-vdW-DF2 it grew the metal in 13 of 15 that did (7 if every adsorbate crowds every other, and 4 in RPBE), though two of those were only a Cu precursor's own decomposition. The count stayed at 13 until more of nitrogen's steps were added, which made it 14, but that came after these results had been seen, so the gain is no test. It grew the metal in just 2 of 12 more that had been set aside as poorer tests. It grew a conducting nitride in 2 of 10 that did, and only from 450 °C. Of 28 that gave an oxide, another nitride or nothing, it wrongly grew the conductor in 11 (4 with that crowding), and nothing in 14. With O₂ or O₃ as the only co-reactant, all 12 processes of Co, Cu, Ni and W really gave oxides, but it gave the metal in 7. It was off by a mean 122 K (23% of the absolute temperature; +89 K with its sign) in 11 lowest reported temperatures of growth, most of all on the nitrides, against 79 K for guessing their median. In 11 temperatures of decomposition, many only bounds and none on Cu or Ni, it was off by 264 K (51%; +264 K), or 135 K (26%; +84 K) with graphite, against 66 K. Those figures count as 650 °C the 2 that didn't grow below that, and the 7 that didn't decompose (1 with graphite)."], "members": [{"member": "Rh(100)", "note": "The precursor's carbon has no sink in the model's main runs, so any that stays shuts the face, and limits the growth by assumption. A lack of deposition by the precursor alone, or a window's upper end, is therefore no sign that it's stable. In the other limit, if its carbon can also become graphite with no barrier, which may be too easy, the precursor alone still stops up to 650 °C in rev-vdW-DF2. Other residues, or fragments that don't reach bare C, can still shut the face, so that is no sign of stability either.", "rev-vdW-DF2": 0.0, "r²SCAN+rVV10": 0.0, "optB88-vdW": 0.0, "RPBE": 0.0}, {"member": "Rh(111)", "note": "The precursor's carbon has no sink in the model's main runs, so any that stays shuts the face, and limits the growth by assumption. A lack of deposition by the precursor alone, or a window's upper end, is therefore no sign that it's stable. In the other limit, if its carbon can also become graphite with no barrier, which may be too easy, the precursor alone still stops up to 650 °C in rev-vdW-DF2. Other residues, or fragments that don't reach bare C, can still shut the face, so that is no sign of stability either.", "rev-vdW-DF2": 0.0, "r²SCAN+rVV10": 0.0, "optB88-vdW": 0.0, "RPBE": 0.0}, {"member": "Rh(211)", "note": "In the model all sites are alike, and each fragment and top has the best place that was found, so on this face every site can act as the step's edge, and the terraces have no paths of their own. As the precursor lands, a ligand already lets go of much of its hold on the metal, so its binding includes that, and its first barriers aren't those of the whole molecule. Whether a search finds such a form is partly chance, and can make similar precursors' binding differ by over 2 eV. The precursor's carbon has no sink in the model's main runs, so any that stays shuts the face, and limits the growth by assumption. A lack of deposition by the precursor alone, or a window's upper end, is therefore no sign that it's stable. In the other limit, if its carbon can also become graphite with no barrier, which may be too easy, the precursor alone still stops up to 650 °C in rev-vdW-DF2. Other residues, or fragments that don't reach bare C, can still shut the face, so that is no sign of stability either. Near or below the simulated amounts of Si*, DFT's layers rebuild the face or react, so their saturation is unsure, and a real face may go on reacting.", "rev-vdW-DF2": 0.0, "r²SCAN+rVV10": 0.0, "optB88-vdW": 0.0, "RPBE": 0.0}], "agreement": {"margin": 25.0, "all methods but RPBE": {"on_each_member's_sign": {"agree": 0, "disagree": 0, "too_close_to_tell": 3}, "on_each_pair's_order": {"agree": 0, "disagree": 0, "too_close_to_tell": 3}}, "all methods": {"on_each_member's_sign": {"agree": 0, "disagree": 0, "too_close_to_tell": 3}, "on_each_pair's_order": {"agree": 0, "disagree": 0, "too_close_to_tell": 3}}, "r²SCAN+rVV10 against rev-vdW-DF2": {"on_each_member's_sign": {"agree": 0, "disagree": 0, "too_close_to_tell": 3}, "on_each_pair's_order": {"agree": 0, "disagree": 0, "too_close_to_tell": 3}, "mean_difference": 0.0, "mean_absolute_difference_as_percent_of_the_mean_size": null, "mean_absolute_difference_in_changes_between_members_as_percent_of_their_mean_size": null}, "optB88-vdW against rev-vdW-DF2": {"on_each_member's_sign": {"agree": 0, "disagree": 0, "too_close_to_tell": 3}, "on_each_pair's_order": {"agree": 0, "disagree": 0, "too_close_to_tell": 3}, "mean_difference": 0.0, "mean_absolute_difference_as_percent_of_the_mean_size": null, "mean_absolute_difference_in_changes_between_members_as_percent_of_their_mean_size": null}, "RPBE against rev-vdW-DF2": {"on_each_member's_sign": {"agree": 0, "disagree": 0, "too_close_to_tell": 3}, "on_each_pair's_order": {"agree": 0, "disagree": 0, "too_close_to_tell": 3}, "mean_difference": 0.0, "mean_absolute_difference_as_percent_of_the_mean_size": null, "mean_absolute_difference_in_changes_between_members_as_percent_of_their_mean_size": null}}}]}